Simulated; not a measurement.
{"formula": "Ba3In2OsO9", "space_group": "Immm", "property": "plasma frequency and Fermi velocity", "method": {"name": "r²SCAN", "program": "The DFT code and BoltzTraP2 26.3.1", "known_error": "In our tests on 28 metals, its plasma frequencies missed the measured ones by 13% in the median and were mostly too high, most of all in the magnets Fe and FeSn, at 1.7 and 2.6 times the measured."}, "notes": ["BoltzTraP2 interpolated the bands from 249 irreducible k-points. The sums over the Fermi surface are at 300 K, without spin–orbit coupling. The plasma frequency is Drude's, unscreened. All electrons are taken to have one mean free path λ, which isn't calculated. Correlations that make electrons heavier are left out.", "These are the figures of the magnetic order that is given, and can change much with that order.", "The remaining notes are on the crystal's structure and ground state.", "Without a U, r²SCAN can turn an insulating oxide or halide with moments into a metal.", "The magnetic orders were compared without spin–orbit coupling, which is strong on Os, and can change which is lowest.", "r²SCAN can give a metal moments that are too large, or that the real one lacks, and can choose the wrong order."], "caution": "The crystal's structure or ground state is in some doubt; see the notes after the results.", "structure": {"cell": {"a": 5.887, "b": 8.304, "c": 17.664}, "sites": [["Ba", "4g", 0, 0.2379, 0], ["Ba", "8l", 0, 0.2561, 0.3379], ["In", "2b", 0, 0.5, 0.5], ["In", "2c", 0.5, 0.5, 0], ["In", "4i", 0, 0, 0.1691], ["Os", "4j", 0.5, 0, 0.3321], ["O", "4h", 0, 0.2419, 0.5], ["O", "8l", 0, 0.2695, 0.1702], ["O", "8m", 0.2498, 0, 0.087], ["O", "8m", 0.2617, 0, 0.2556], ["O", "8m", 0.2684, 0, 0.4087]], "relaxed_in": "r²SCAN", "starting_structure": "a guess, made by putting other elements into another crystal's structure, and relaxing or resizing it with learned potentials"}, "values": {"plasma_frequency_eV": 0.67, "rms_fermi_velocity_1e5_m_per_s": 0.87, "resistivity_times_mean_free_path_1e-16_ohm_m2": 103, "lowest_plasma_frequency_eV": 0.28, "highest_plasma_frequency_eV": 0.81, "resistivity_times_mean_free_path_along_best_axis_1e-16_ohm_m2": 70.1, "resistivity_times_mean_free_path_along_worst_axis_1e-16_ohm_m2": 522, "spin_polarisation_of_current_percent": 100}, "ground_state": {"method": "r²SCAN", "program": "dft", "energy_above_hull_meV_per_atom": 0, "magnetic_order": "ferromagnetic", "kind_of_order_is_decided_in_this_method": false}, "notes_on_the_results": {"notes": ["The plasma frequency is 0.81 eV along b, 0.78 along a and 0.28 along c, with a root mean square of 0.67.", "The resistivity times λ is 70.1 × 10⁻¹⁶ Ω m² along b, 77.5 along a and 522 along c, with a harmonic mean of 103.", "The mean plasma frequency is 0.67 eV for the majority spin and 0.00 eV for the minority spin, which add in squares. In these sums the two spins have 0.32 and 0.00 states per eV and atom. With one relaxation time, the current's spin polarisation is 100%, in favour of the majority spin.", "The remaining notes are on the crystal's structure and ground state.", "The magnetic order is undecided, since the lowest states are too close to rank with confidence.", "The gap depends on the order: in r²SCAN and on the same k-points, another state, with opposed spins and no net moment, has a gap of 0.21 eV.", "The ground state's Fermi level lies about 0.3 eV below a gap of about 0.5 eV, with 2 holes between them for every 30 atoms.", "Spin–orbit coupling takes the ground state's density of states at the Fermi level from 0.34 to 0.17 per eV per atom."]}, "run_times": {"this_property": ["r²SCAN single point with band energies, 5 runs (30 atoms, 240 k-points, spin-polarised): from 1.8 min (bands at 40 k-points) to 4.3 min (bands at 320 k-points) on 16 vCPUs (Intel Xeon), summing to 14 min.", "BoltzTraP2, band interpolation and Boltzmann transport, 3 runs (30 atoms, 6 bands): from 3 s (40 irreducible k-points) to 3 s (249 irreducible k-points) on 4 vCPUs (AMD EPYC), summing to 9 s.", "Together these used 3.8 vCPU-hours."]}}